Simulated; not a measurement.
{"series": "Adsorption of the compounds MCp2 on Ge(100)-(2×1), with one OH and one H on each dimer, and every OH on the same side of the row", "what_changes": "the central atom M", "about": "These values are gathered from the members' own records, and the series may have further members that aren't given here. A pair of members is compared in the methods that have both. The methods disagree on it if two put it in opposite orders, each by more than any stated margin, and it's otherwise too close to tell if one is within that margin. Signs are counted likewise. A percentage is null where the mean size is within the margin. Agreement between methods doesn't show that they're right.", "quantities": [{"quantity": "adsorption energy, in eV", "methods_and_checks": ["Plane-wave PAW DFT, with one adsorbate in a periodic slab's cell. A learned potential proposed the poses, r²SCAN+rVV10 relaxed the best, and the other functionals took its lowest structure, which they relaxed again on metals and left as it was elsewhere, so another form may be lower in them. Each value is for the lowest structure found in which the adsorbate stays whole, counted from the clean slab and the free adsorbate, and is negative for binding. A member that reacted in every start, or in effect in its lowest structure, is missing. Reactions weren't searched for and no barrier was calculated, so a member with no remark on a lower product may be only metastable too. Members can also differ in their cell, as each one's coverage shows, and unlike surfaces in their slab's thickness and in how fully they're ended."], "members": [{"member": "MgCp2", "note": "0.8 per nm²; Mg bonded to the surface's O at 2.05 Å, with 3 Mg–C bonds much stretched, reaching below the outermost atoms; its class is unchecked against measurements; its own record has a doubt", "r²SCAN+rVV10": -1.01, "rev-vdW-DF2": -0.93, "RPBE-D3": -0.9, "HSE06-D3": -1.12, "ωB97M-V": -1.11}, {"member": "CoCp2", "note": "0.8 per nm²; no bond to the surface; its class is unchecked against measurements; its own record has a doubt", "r²SCAN+rVV10": -0.67, "rev-vdW-DF2": -0.7, "RPBE-D3": -0.67, "HSE06-D3": -0.62}, {"member": "RuCp2", "note": "0.8 per nm²; no bond to the surface; its class is unchecked against measurements", "r²SCAN+rVV10": -0.7, "rev-vdW-DF2": -0.63, "RPBE-D3": -0.63, "HSE06-D3": -0.72, "ωB97M-V": -0.71}], "agreement": {"margin": 0.05, "all methods": {"on_each_member's_sign": {"agree": 3, "disagree": 0}, "on_each_pair's_order": {"agree": 2, "disagree": 1}}, "rev-vdW-DF2 against r²SCAN+rVV10": {"on_each_member's_sign": {"agree": 3, "disagree": 0}, "on_each_pair's_order": {"agree": 2, "disagree": 0, "too_close_to_tell": 1}, "mean_difference": 0.04, "mean_absolute_difference_as_percent_of_the_mean_size": 7.6, "mean_absolute_difference_in_changes_between_members_as_percent_of_their_mean_size": 32.4}, "RPBE-D3 against r²SCAN+rVV10": {"on_each_member's_sign": {"agree": 3, "disagree": 0}, "on_each_pair's_order": {"agree": 2, "disagree": 0, "too_close_to_tell": 1}, "mean_difference": 0.06, "mean_absolute_difference_as_percent_of_the_mean_size": 7.6, "mean_absolute_difference_in_changes_between_members_as_percent_of_their_mean_size": 32.4}, "HSE06-D3 against r²SCAN+rVV10": {"on_each_member's_sign": {"agree": 3, "disagree": 0}, "on_each_pair's_order": {"agree": 2, "disagree": 0, "too_close_to_tell": 1}, "mean_difference": -0.0267, "mean_absolute_difference_as_percent_of_the_mean_size": 7.6, "mean_absolute_difference_in_changes_between_members_as_percent_of_their_mean_size": 47.1}, "ωB97M-V against r²SCAN+rVV10": {"on_each_member's_sign": {"agree": 2, "disagree": 0}, "on_each_pair's_order": {"agree": 1, "disagree": 0}, "mean_difference": -0.055, "mean_absolute_difference_as_percent_of_the_mean_size": 6.4, "mean_absolute_difference_in_changes_between_members_as_percent_of_their_mean_size": 29.0}}}]}